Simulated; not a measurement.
{"material": "P2₁/m TaSe₃(10-1) on R3m GeTe(11-20)", "family": "metals on semiconductors and insulators", "design": {"substrate": "GeTe", "film": "TaSe3", "fit": 1}, "method": "One abrupt interface between two stoichiometric slabs in vacuum, at 0 K, with the film strained to the substrate. Indices are on the axes of each space group's standard setting. Each crystal was relaxed beforehand in r²SCAN+rVV10 in VASP. The learned potential PET-MAD ranked its faces and endings, and with D3 chose the arrangement, and but for magnetic metals and some other magnets set the film's thinning and inner displacements and each slab's far face, which DFT holds as they are. r²SCAN+rVV10 in our DFT code (PAW, 480 eV, dipole correction) relaxed up to 6 Å on each side of the interface, and the same atoms of each slab alone, for up to three pairs of endings. The values are those of the pair with the highest work of separation less the cost of its two cuts, which is the potential's less what the bare slabs gain in DFT. Band edges are those of the unstrained bulk crystals in HSE06, plus any spin–orbit shift, lined up by the atoms' potentials in each slab's middle, and followed to the interface along any field there. The spin–orbit shifts of GeTe are HSE06's own, on that build. They're how far the whole zone's edges move, against the mean potential, when the coupling is turned on.", "check_against_measurements": {"summary": "The barriers were compared with published measurements on 249 pairs, whatever face was measured and with a pair's two barriers related by its measured gap, and were 0.45 eV off for electrons and 0.53 for holes (root mean square), with the largest misses on wide gaps. Their differences between two substrates under one metal beat predicting none, though for electrons only narrowly without the gaps of over 5 eV, but those between two metals on one substrate didn't: they were 0.44 eV off against 0.38, though 70% of those measured at 0.2 eV or more had the right sign. The works were compared with those of 62 pairs, mostly from liquid drops on ceramics or glass and then raised by 28% (the median by which the solid metals' calculated surface energies exceed their liquids' measured surface tensions), and were 0.76 J/m² too high on average, most of all on nitrides, SiC and diamond, and their differences were worse than predicting none (1.04 against 0.54 J/m²). The dipole is unchecked. Where two metals' barriers were calculated to differ by 0.65 eV or more, the measured difference was typically a third of that, so a ranking of metals is the calculation's, and may not hold in real contacts. The 25 electron barriers that were calculated at 0.6 eV or less, with 1.5 eV or more for holes, were 0.5 eV too low on average. About a fifth of the library was added after this comparison: most of its magnets, ordered alloys and semimetals, every crystal of over 24 atoms, and those with Pr, Nd or a noble gas. Eleven electron barriers with those metals, seven of them Cr's, were then 0.77 eV off, or 0.43 without Cr on BN, which was 2.2 eV too low. Three more were stopped unfinished.", "properties": {"electron barrier": {"bar": "missed, with an error in a change of substrate of 0.63 eV, against a bar of 0.40 and 1.31 for predicting no change", "least_change_taken_as_resolved": "0.65 eV"}, "hole barrier": {"bar": "missed, with an error in a change of substrate of 0.80 eV, against a bar of 0.40 and 1.71 for predicting no change", "least_change_taken_as_resolved": "0.8 eV"}}, "failed": {"a barrier's change between two metals on one substrate": "an error of 0.44 eV, against a bar of 0.40 and 0.38 for predicting no change", "work of separation": "an error in a change of 1.04 J/m², against a bar of 0.45 and 0.54 for predicting no change"}}, "known_limit": "Against measurements of liquid metals on crystals with a gap, this method's works of separation did worse than predicting no change. They are those of ideal, clean faces, and can be many times the measured ones, above all on diamond, SiC and nitrides. Our DFT code often warns that a k-mesh, which is shifted off Γ, lacks the crystal's symmetry. For 107 bulk crystals with that warning, the HSE06 gaps were within 0.1 eV of VASP's. Its effect on the slabs is untested.", "warnings": ["Nothing tests how far the two crystals would react in time, or whether this interface could be grown. Other faces, endings or oxygen contents can give very different values."], "caution": "Some of these results are doubtful; see the notes after them.", "substrate": {"formula": "GeTe", "space_group": "R3m", "lattice_lengths_A": [4.177, 4.177, 10.751], "face": "(11-20)", "cells_in_the_ending": 1, "outer_planes_before_relaxing": "GeTe, GeTe at 2.1 Å", "on_the_relaxed_bare_face": "each element's outermost atom lies at a depth of 0.0 Å for Te and 0.2 Å for Ge", "hse06_gap_eV": 0.6, "r2scan_rvv10_gap_without_spin_orbit_coupling_eV": 0.55, "spin_orbit_coupling_included": true, "bare_ionisation_energy_eV": 4.67, "bare_electron_affinity_eV": 4.07}, "film": {"formula": "TaSe3", "space_group": "P2_1/m", "lattice_lengths_A": [9.876, 3.516, 10.539], "face": "(10-1)", "cells_in_the_ending": 1, "outer_planes_before_relaxing": "Se, Se at 0.4 Å, Se at 1.1 Å, Ta at 1.7 Å", "on_the_relaxed_bare_face": "each element's outermost atom lies at a depth of 0.0 Å for Se and 1.6 Å for Ta", "note": "The lattice lengths are the unstrained crystal's, and the bare levels the strained film's.", "bare_work_function_eV": 5.25}, "fit": "3 cells of TaSe₃(10-1) on 5 of GeTe(11-20), with [010] along [0001], in 129.6 Å² and 206 atoms; the film is strained by +1.9% and −1.2% in the plane and −0.1% along its normal", "values": {"electron_barrier_eV": 0.76, "hole_barrier_eV": -0.16, "work_of_separation_J_per_m2": 0.27, "shortest_distance_across_A": 3.03, "interface_dipole_eV": 0.41}, "standard_errors": {"electron_barrier_eV": 0.2, "hole_barrier_eV": 0.2, "interface_dipole_eV": 0.2}, "definitions": {"electron_barrier_eV": "The substrate's conduction edge less the Fermi level.", "hole_barrier_eV": "The Fermi level less the substrate's valence edge.", "work_of_separation_J_per_m2": "The energy to part the interface into two relaxed slabs, with the film still strained.", "shortest_distance_across_A": "The shortest distance between an atom of the substrate and one of the film.", "interface_dipole_eV": "How far joining raises the film's levels against the substrate's, from where a common vacuum level puts them.", "standard_errors": "Rough allowances for tied endings, a field in a slab, charge in r²SCAN's bands or a semimetal's gap on the k-mesh. They aren't statistical, and leave out the method's own error."}, "search": ["the learned potential PET-MAD, with D3's dispersion, relaxed 32 placings, and has a work of separation of 0.28 J/m² for this one", "GeTe ends, before relaxing and in one cell of its face, in GeTe, GeTe at 2.1 Å", "TaSe₃ ends, before relaxing and in one cell of its face, in Se, Se at 0.4 Å, Se at 1.1 Å, Ta at 1.7 Å"], "other_endings": [], "bonding": "shortest distance across 3.03 Å (Se–Ge, the film's atom first); contacts within 1.17 times their covalent radii and 0.7 Å of both atoms' shortest: none", "structure": {"cell_A": [[-8.92, -6.002, 0.0], [3.758, -12.004, 0.0], [0.0, 0.0, 51.84]], "symbols": "Ge Te Ge Te Ge Te Ge Te Ge Te Ge Te Ge Te Ge Te Ge Te Ge Te Ge Te Ge Te Ge Te Ge Te Ge Te Ge Te Ge Te Ge Te Ge Te Ge Te Ge Te Ge Te Ge Te Ge Te Ge Te Ge Te Ge Te Ge Te Ge Te Ge Te Ge Te Ge Te Ge Te Ge Te Ge Te Ge Te Ge Te Ge Te Ge Te Ge Te Ge Te Ge Te Ge Te Ge Te Ge Te Ge Te Ge Te Ge Te Ge Te Ge Te Ge Te Ge Te Ge Te Ge Te Ge Te Se Se Se Ta Se Se Ta Se Se Ta Se Se Ta Se Se Se Se Se Se Ta Se Se Ta Se Se Ta Se Se Ta Se Se Se Se Se Se Ta Se Se Ta Se Se Ta Se Se Ta Se Se Se Se Se Se Ta Se Se Ta Se Se Ta Se Se Ta Se Se Se Se Se Se Ta Se Se Ta Se Se Ta Se Se Ta Se Se Se Se Se Se Ta Se Se Ta Se Se Ta Se Se Ta Se Se Se", "substrate_atoms": 110, "positions_from_the_learned_potential_A": [[-0.58, -5.93, 6.88], [-0.78, -9.24, 6.61], [-2.8, -9.07, 8.49], [-2.8, -6.22, 8.68], [-0.37, -5.92, 10.95], [-0.74, -9.21, 10.87], [-2.6, -9.02, 12.94], [-2.75, -6.21, 12.94], [-0.3, -6.01, 15.02], [-0.73, -9.21, 15.02], [-2.6, -9.02, 17.11], [-2.75, -6.21, 17.11], [-0.3, -6.01, 19.2], [-0.73, -9.21, 19.2], [-2.6, -9.02, 21.29], [-2.75, -6.21, 21.29], [-0.35, -5.91, 23.3], [-0.75, -9.2, 23.34], [-2.82, -9.07, 25.77], [-2.78, -6.21, 25.63], [-0.57, -5.9, 27.49], [-0.72, -9.21, 27.57], [3.46, -11.94, 6.88], [-0.5, -3.24, 6.61], [-2.52, -3.07, 8.49], [1.24, -12.22, 8.68], [3.67, -11.93, 10.95], [-0.46, -3.21, 10.87], [-2.32, -3.01, 12.94], [1.29, -12.21, 12.94], [-0.02, -0.01, 15.02], [-0.45, -3.21, 15.02], [-2.32, -3.01, 17.11], [1.29, -12.21, 17.11], [-0.02, -0.01, 19.2], [-0.45, -3.21, 19.2], [-2.32, -3.01, 21.29], [1.29, -12.21, 21.29], [3.68, -11.93, 23.3], [-0.43, -3.2, 23.34], [-2.49, -3.04, 25.77], [1.28, -12.2, 25.61], [3.51, -11.85, 27.41], [-0.5, -3.2, 27.7], [-5.18, -11.94, 6.88], [-5.38, -15.25, 6.61], [1.52, -9.07, 8.49], [1.52, -6.22, 8.68], [-4.97, -11.93, 10.95], [-5.34, -15.21, 10.87], [1.72, -9.02, 12.94], [1.57, -6.21, 12.94], [-4.9, -12.02, 15.02], [-5.33, -15.21, 15.02], [1.72, -9.02, 17.11], [1.57, -6.21, 17.11], [-4.9, -12.02, 19.2], [-5.33, -15.21, 19.2], [1.72, -9.02, 21.29], [1.57, -6.21, 21.29], [-4.96, -11.93, 23.32], [-5.34, -15.2, 23.32], [1.48, -9.04, 25.63], [1.48, -6.2, 25.59], [-5.18, -11.94, 27.4], [-5.33, -15.15, 27.37], [-4.9, -5.93, 6.88], [-5.1, -9.24, 6.61], [-7.12, -9.07, 8.49], [-7.12, -6.22, 8.68], [-4.69, -5.92, 10.95], [-5.06, -9.21, 10.87], [-6.92, -9.02, 12.94], [-7.07, -6.21, 12.94], [-4.62, -6.01, 15.02], [-5.05, -9.21, 15.02], [-6.92, -9.02, 17.11], [-7.07, -6.21, 17.11], [-4.62, -6.01, 19.2], [-5.05, -9.21, 19.2], [-6.92, -9.02, 21.29], [-7.07, -6.21, 21.29], [-4.66, -5.93, 23.31], [-5.07, -9.21, 23.36], [-7.12, -9.04, 25.81], [-7.08, -6.2, 25.58], [-4.89, -5.91, 27.42], [-5.07, -9.24, 27.69], [-0.86, -11.94, 6.88], [-4.82, -3.24, 6.61], [-3.08, -15.07, 8.49], [-3.08, -12.22, 8.68], [-0.65, -11.93, 10.95], [-1.02, -15.21, 10.87], [-2.88, -15.02, 12.94], [-3.03, -12.21, 12.94], [-0.58, -12.02, 15.02], [-4.77, -3.21, 15.02], [-2.88, -15.02, 17.11], [-3.03, -12.21, 17.11], [-0.58, -12.02, 19.2], [-1.01, -15.21, 19.2], [-2.88, -15.02, 21.29], [-3.03, -12.21, 21.29], [-0.65, -11.92, 23.32], [-4.73, -3.2, 23.31], [-3.06, -15.04, 25.62], [-3.13, -12.2, 25.52], [-0.86, -11.9, 27.45], [-1.04, -15.21, 27.52], [-4.63, -3.25, 45.23], [-3.22, -5.34, 44.8], [-1.81, -7.44, 44.1], [-2.6, -3.05, 43.57], [2.63, -10.84, 43.14], [-0.32, -9.65, 43.08], [0.15, -7.14, 42.34], [-1.39, -4.86, 41.92], [-4.35, -3.66, 41.65], [0.85, -11.38, 41.24], [1.32, -8.88, 40.48], [-1.65, -7.69, 40.46], [-3.14, -5.47, 39.99], [2.81, -11.08, 39.48], [-2.51, -3.17, 38.79], [-1.12, -5.3, 38.36], [-0.95, -8.66, 37.07], [0.44, -10.79, 36.64], [1.85, -12.88, 35.94], [1.07, -8.5, 35.43], [-0.42, -6.27, 34.95], [-3.39, -5.09, 34.93], [-2.91, -2.59, 34.19], [2.28, -10.3, 33.79], [-0.68, -9.1, 33.51], [-2.2, -6.82, 33.07], [-1.74, -4.32, 32.32], [-0.94, -15.13, 32.28], [0.51, -10.89, 31.88], [-0.26, -6.51, 31.27], [1.14, -8.59, 30.66], [2.55, -10.76, 30.28], [-7.6, -5.25, 45.23], [-6.19, -7.35, 44.8], [-4.78, -9.44, 44.1], [-5.57, -5.05, 43.57], [-0.34, -12.84, 43.14], [-3.3, -11.65, 43.08], [-2.83, -9.14, 42.34], [-4.37, -6.86, 41.92], [-7.32, -5.66, 41.65], [-2.13, -13.38, 41.24], [-1.65, -10.88, 40.48], [-4.62, -9.69, 40.46], [-6.12, -7.47, 39.99], [-0.17, -13.08, 39.48], [-5.48, -5.17, 38.79], [-4.09, -7.3, 38.36], [-3.93, -10.66, 37.07], [-2.53, -12.79, 36.64], [-1.13, -14.88, 35.94], [-1.9, -10.5, 35.43], [-3.39, -8.27, 34.95], [-6.36, -7.09, 34.94], [-5.88, -4.58, 34.19], [-0.7, -12.3, 33.79], [-3.66, -11.11, 33.5], [-5.19, -8.83, 33.07], [-4.71, -6.33, 32.3], [-3.92, -17.13, 32.3], [-2.44, -12.9, 31.86], [-3.24, -8.52, 31.28], [-1.88, -10.57, 30.7], [-0.34, -12.74, 30.21], [-1.66, -1.25, 45.23], [-0.24, -3.34, 44.8], [1.16, -5.44, 44.1], [-8.55, -7.06, 43.57], [-3.31, -14.84, 43.14], [-6.27, -13.65, 43.08], [-5.8, -11.14, 42.34], [-7.34, -8.86, 41.92], [-1.38, -1.66, 41.65], [-5.1, -15.38, 41.24], [-4.63, -12.88, 40.48], [1.32, -5.69, 40.46], [-0.17, -3.47, 39.99], [-3.14, -15.08, 39.48], [-8.46, -7.17, 38.79], [-7.07, -9.3, 38.36], [2.02, -6.66, 37.07], [-5.5, -14.79, 36.64], [-4.1, -16.88, 35.94], [-4.87, -12.5, 35.43], [-6.37, -10.27, 34.95], [-0.41, -3.09, 34.94], [0.06, -0.58, 34.19], [-3.67, -14.3, 33.79], [-6.62, -13.1, 33.5], [0.76, -4.82, 33.06], [-7.69, -8.31, 32.33], [2.02, -13.13, 32.3], [-5.42, -14.89, 31.88], [-6.21, -10.51, 31.29], [-4.81, -12.59, 30.64], [-3.37, -14.73, 30.24]], "relaxed_positions_A": [[-0.58, -5.93, 6.88], [-0.78, -9.24, 6.61], [-2.8, -9.07, 8.49], [-2.8, -6.22, 8.68], [-0.37, -5.92, 10.95], [-0.74, -9.21, 10.87], [-2.6, -9.02, 12.94], [-2.75, -6.21, 12.94], [-0.3, -6.01, 15.02], [-0.73, -9.21, 15.02], [-2.6, -9.02, 17.11], [-2.75, -6.21, 17.11], [-0.3, -6.01, 19.2], [-0.73, -9.21, 19.2], [-2.6, -9.02, 21.29], [-2.75, -6.21, 21.29], [-0.38, -5.91, 23.26], [-0.76, -9.22, 23.36], [-2.83, -9.06, 25.69], [-2.81, -6.2, 25.55], [-0.6, -5.88, 27.39], [-0.75, -9.22, 27.5], [3.46, -11.94, 6.88], [-0.5, -3.24, 6.61], [-2.52, -3.07, 8.49], [1.24, -12.22, 8.68], [3.67, -11.93, 10.95], [-0.46, -3.21, 10.87], [-2.32, -3.01, 12.94], [1.29, -12.21, 12.94], [-0.02, -0.01, 15.02], [-0.45, -3.21, 15.02], [-2.32, -3.01, 17.11], [1.29, -12.21, 17.11], [-0.02, -0.01, 19.2], [-0.45, -3.21, 19.2], [-2.32, -3.01, 21.29], [1.29, -12.21, 21.29], [3.66, -11.93, 23.25], [-0.46, -3.2, 23.37], [-2.48, -3.06, 25.71], [1.25, -12.2, 25.54], [3.48, -11.87, 27.3], [-0.51, -3.21, 27.64], [-5.18, -11.94, 6.88], [-5.38, -15.25, 6.61], [1.52, -9.07, 8.49], [1.52, -6.22, 8.68], [-4.97, -11.93, 10.95], [-5.34, -15.21, 10.87], [1.72, -9.02, 12.94], [1.57, -6.21, 12.94], [-4.9, -12.02, 15.02], [-5.33, -15.21, 15.02], [1.72, -9.02, 17.11], [1.57, -6.21, 17.11], [-4.9, -12.02, 19.2], [-5.33, -15.21, 19.2], [1.72, -9.02, 21.29], [1.57, -6.21, 21.29], [-4.98, -11.93, 23.27], [-5.34, -15.21, 23.32], [1.46, -9.04, 25.59], [1.46, -6.18, 25.52], [-5.2, -11.92, 27.31], [-5.37, -15.18, 27.35], [-4.9, -5.93, 6.88], [-5.1, -9.24, 6.61], [-7.12, -9.07, 8.49], [-7.12, -6.22, 8.68], [-4.69, -5.92, 10.95], [-5.06, -9.21, 10.87], [-6.92, -9.02, 12.94], [-7.07, -6.21, 12.94], [-4.62, -6.01, 15.02], [-5.05, -9.21, 15.02], [-6.92, -9.02, 17.11], [-7.07, -6.21, 17.11], [-4.62, -6.01, 19.2], [-5.05, -9.21, 19.2], [-6.92, -9.02, 21.29], [-7.07, -6.21, 21.29], [-4.69, -5.93, 23.26], [-5.09, -9.21, 23.38], [-7.12, -9.06, 25.73], [-7.09, -6.2, 25.5], [-4.91, -5.9, 27.35], [-5.08, -9.25, 27.61], [-0.86, -11.94, 6.88], [-4.82, -3.24, 6.61], [-3.08, -15.07, 8.49], [-3.08, -12.22, 8.68], [-0.65, -11.93, 10.95], [-1.02, -15.21, 10.87], [-2.88, -15.02, 12.94], [-3.03, -12.21, 12.94], [-0.58, -12.02, 15.02], [-4.77, -3.21, 15.02], [-2.88, -15.02, 17.11], [-3.03, -12.21, 17.11], [-0.58, -12.02, 19.2], [-1.01, -15.21, 19.2], [-2.88, -15.02, 21.29], [-3.03, -12.21, 21.29], [-0.66, -11.93, 23.27], [-4.76, -3.21, 23.33], [-3.05, -15.06, 25.59], [-3.13, -12.2, 25.47], [-0.88, -11.9, 27.35], [-1.05, -15.23, 27.5], [-4.65, -3.23, 45.23], [-3.24, -5.33, 44.79], [-1.83, -7.43, 44.09], [-2.62, -3.04, 43.57], [2.61, -10.82, 43.13], [-0.34, -9.64, 43.08], [0.13, -7.13, 42.34], [-1.41, -4.85, 41.92], [-4.37, -3.65, 41.65], [0.83, -11.37, 41.23], [1.3, -8.87, 40.48], [-1.67, -7.67, 40.45], [-3.16, -5.45, 39.99], [2.79, -11.07, 39.48], [-2.53, -3.16, 38.78], [-1.14, -5.29, 38.36], [-0.97, -8.65, 37.06], [0.42, -10.78, 36.64], [1.83, -12.87, 35.94], [1.05, -8.48, 35.43], [-0.44, -6.26, 34.97], [-3.4, -5.08, 34.93], [-2.93, -2.57, 34.18], [2.25, -10.29, 33.78], [-0.69, -9.09, 33.5], [-2.23, -6.81, 33.08], [-1.75, -4.31, 32.33], [-0.96, -15.13, 32.27], [0.5, -10.89, 31.84], [-0.28, -6.51, 31.3], [1.13, -8.59, 30.63], [2.57, -10.76, 30.27], [-7.62, -5.24, 45.23], [-6.21, -7.33, 44.79], [-4.8, -9.43, 44.09], [-5.59, -5.04, 43.57], [-0.36, -12.82, 43.13], [-3.32, -11.64, 43.08], [-2.85, -9.13, 42.34], [-4.39, -6.85, 41.92], [-7.34, -5.65, 41.65], [-2.15, -13.37, 41.23], [-1.67, -10.87, 40.48], [-4.64, -9.67, 40.45], [-6.14, -7.45, 39.99], [-0.19, -13.07, 39.48], [-5.5, -5.16, 38.78], [-4.11, -7.29, 38.36], [-3.94, -10.65, 37.06], [-2.55, -12.78, 36.64], [-1.15, -14.87, 35.94], [-1.92, -10.48, 35.43], [-3.42, -8.26, 34.97], [-6.38, -7.08, 34.93], [-5.9, -4.57, 34.18], [-0.72, -12.29, 33.77], [-3.67, -11.1, 33.5], [-5.21, -8.82, 33.08], [-4.73, -6.32, 32.33], [-3.93, -17.13, 32.29], [-2.45, -12.9, 31.84], [-3.26, -8.51, 31.3], [-1.87, -10.58, 30.67], [-0.37, -12.75, 30.21], [-1.68, -1.23, 45.23], [-0.26, -3.33, 44.79], [1.14, -5.43, 44.09], [-8.57, -7.04, 43.57], [-3.33, -14.82, 43.13], [-6.29, -13.64, 43.08], [-5.82, -11.13, 42.34], [-7.36, -8.85, 41.92], [-1.4, -1.65, 41.65], [-5.12, -15.37, 41.23], [-4.65, -12.87, 40.48], [1.3, -5.67, 40.45], [-0.19, -3.45, 39.99], [-3.16, -15.07, 39.48], [-8.48, -7.16, 38.78], [-7.09, -9.29, 38.36], [2.0, -6.65, 37.06], [-5.52, -14.78, 36.64], [-4.12, -16.87, 35.94], [-4.89, -12.48, 35.43], [-6.39, -10.26, 34.98], [-0.43, -3.08, 34.93], [0.04, -0.57, 34.19], [-3.68, -14.28, 33.77], [-6.64, -13.1, 33.5], [0.74, -4.81, 33.08], [-7.71, -8.31, 32.34], [2.01, -13.13, 32.28], [-5.44, -14.91, 31.86], [-6.23, -10.51, 31.31], [-4.83, -12.61, 30.63], [-3.39, -14.76, 30.24]], "largest_force_eV_per_A": 0.026}, "notes_on_the_results": {"warnings": ["The Fermi level has reached r²SCAN's own valence band, whose carriers hold it back, so the barriers are less sure. The edges are read just behind the relaxed atoms.", "A negative barrier's size isn't reliable, since the edges were corrected after the charge had settled, and the k-mesh misses the band's extremum. It means that there is little or no barrier, and that the other is about the gap.", "The comparison with measurements had no search of the whole zone, and took every spin–orbit shift from r²SCAN, so it doesn't test how the edges of GeTe are found here."]}, "run_times": ["structure search with the learned potential PET-MAD and D3 (206 atoms): 345 s on 16 vCPUs (AMD EPYC).", "r²SCAN+rVV10 potentials and edges of a bulk crystal in our DFT code (2 atoms): 11 s on 16 vCPUs (AMD EPYC).", "HSE06 band edges of a bulk crystal in our DFT code (2 atoms): 11 s on 16 vCPUs (AMD EPYC).", "r²SCAN+rVV10 relaxation of a slab in our DFT code, 3 runs (96 to 206 atoms): 132 to 1,012 s each on 16 vCPUs (AMD EPYC, Intel Xeon).", "r²SCAN+rVV10 single point of a slab in our DFT code (206 atoms): 1,301 s on 60 vCPUs (Intel Xeon).", "r²SCAN+rVV10 single point of a slab in our DFT code, 2 runs (96 to 110 atoms): 186 to 411 s each on 16 vCPUs (AMD EPYC).", "HSE06 band edges of GeTe, at listed points and over the zone, in our DFT code (2 atoms): 11 s on 16 vCPUs (AMD EPYC).", "HSE06 band edges of GeTe over the zone, without and with spin–orbit coupling, each started from r²SCAN, in our DFT code (2 atoms): 110 s on 16 vCPUs (Intel Xeon)."]}